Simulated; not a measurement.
{"formula": "NaGdSiS4", "space_group": "P2_1", "property": "Bader charges", "method": {"name": "r²SCAN, with Bader's analysis of the density", "program": "our DFT code", "known_error": "In our tests on over 100 crystals, our DFT code's and VASP's mean charges of an element differed by 0.01 e in the median, and by about 0.3 e at most, in perchlorates, where our DFT code's match a calculation with all the electrons."}, "notes": ["A Bader charge is not an oxidation state: in a salt it's usually smaller, and in an alloy it also counts how the atoms share the space.", "Our own script averages the atoms' charges, and gives any maximum of the density on a bond between two like atoms of a non-metal or metalloid to those atoms.", "The remaining notes are on the crystal's structure and ground state.", "The gap in r²SCAN is typically 20 to 30% too narrow, by our tests.", "r²SCAN can choose the wrong magnetic order, or give one to a crystal that really has none."], "caution": "The crystal's structure or ground state is in some doubt; see the notes after the results.", "structure": {"cell": {"a": 6.42, "b": 6.627, "c": 7.852, "beta": 106.25}, "sites": [["Na", "2a", 0.2367, 0, 0.4377], ["Gd", "2a", 0.2749, 0.9751, 0.9471], ["Si", "2a", 0.2687, 0.4387, 0.1898], ["S", "2a", 0.0654, 0.4221, 0.3561], ["S", "2a", 0.0841, 0.3888, 0.9223], ["S", "2a", 0.4641, 0.7038, 0.2258], ["S", "2a", 0.4888, 0.7102, 0.7556]], "relaxed_in": "r²SCAN", "starting_structure": "a guess, made by putting other elements into another crystal's structure, and relaxing or resizing it with learned potentials"}, "values": {"mean_charges_e": {"Na": 0.89, "Gd": 1.96, "Si": 2.71, "S": -1.39}, "mean_basin_volumes_Å3": {"Na": 10.3, "Gd": 16.7, "Si": 5.4, "S": 32.0}}, "ground_state": {"method": "r²SCAN", "program": "our DFT code", "energy_above_hull_meV_per_atom": 0, "magnetic_order": "antiferromagnetic", "kind_of_order_is_decided_in_this_method": false}, "notes_on_the_results": {"notes": ["The remaining notes are on the crystal's structure and ground state.", "The magnetic order is undecided, since the lowest states are too close to rank with confidence.", "The gap depends on the order: in r²SCAN and on the same k-points, another state, with a net moment of 7.0 μB per formula unit, has a gap that is 0.06 eV narrower."]}, "run_times": {"this_property": ["Our DFT code, r²SCAN single point with Bader charges (14 atoms, 120 k-points, spin-polarised): 1.8 min on 16 vCPUs (Intel Xeon)."]}}